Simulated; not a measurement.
{"formula": "CePa4O10", "space_group": "I4/mmm", "property": "plasma frequency and Fermi velocity", "method": {"name": "r²SCAN", "program": "The DFT code and BoltzTraP2 26.3.1", "known_error": "In our tests on 28 metals, its plasma frequencies missed the measured ones by 13% in the median and were mostly too high, most of all in the magnets Fe and FeSn, at 1.7 and 2.6 times the measured."}, "notes": ["BoltzTraP2 interpolated the bands from 1152 irreducible k-points. The sums over the Fermi surface are at 300 K, without spin–orbit coupling, averaged over magnetic domains. The plasma frequency is Drude's, unscreened. All electrons are taken to have one mean free path λ, which isn't calculated. Correlations that make electrons heavier are left out.", "In reality an actinide's 5f bands are much changed by spin–orbit coupling and by correlation, which are left out, so these figures are only a rough guide wherever those bands reach the Fermi level.", "These are the figures of the magnetic order that is given, and can change much with that order.", "Where Ce's 4f states lie at the Fermi level, their correlation can make the real velocity and plasma frequency far lower.", "The remaining notes are on the crystal's structure and ground state.", "Few compounds of Pa have been made, so a missing competing phase is likelier than usual.", "r²SCAN leaves the 4f electron of trivalent Ce at the Fermi level, which can make an insulator a metal. A partly filled 4f shell has several states in r²SCAN, and a calculation can end in one that is up to 0.1 eV per atom above the lowest.", "r²SCAN can give a metal moments that are too large, or that the real one lacks, and can choose the wrong order."], "caution": "The crystal's structure or ground state is in some doubt; see the notes after the results.", "values": {"plasma_frequency_eV": 1.1, "rms_fermi_velocity_1e5_m_per_s": 1.09, "resistivity_times_mean_free_path_1e-16_ohm_m2": 48.5, "lowest_plasma_frequency_eV": 0.59, "highest_plasma_frequency_eV": 1.29, "resistivity_times_mean_free_path_along_best_axis_1e-16_ohm_m2": 37.0, "resistivity_times_mean_free_path_along_worst_axis_1e-16_ohm_m2": 128}, "structure": {"cell": {"a": 3.853, "c": 27.444}, "sites": [["Ce", "2a", 0, 0, 0], ["Pa", "4e", 0, 0, 0.2004], ["Pa", "4e", 0, 0, 0.4004], ["O", "4d", 0, 0.5, 0.25], ["O", "8g", 0, 0.5, 0.0548], ["O", "8g", 0, 0.5, 0.1511]], "relaxed_in": "r²SCAN", "starting_structure": "a guess, made by putting other elements into another crystal's structure, and relaxing or resizing it with learned potentials"}, "ground_state": {"method": "r²SCAN", "program": "dft", "energy_above_hull_meV_per_atom": 18, "magnetic_order": "antiferromagnetic", "kind_of_order_is_decided_in_this_method": false}, "notes_on_the_results": {"notes": ["The plasma frequency is 1.29 eV in the ab plane and 0.59 along c, with a root mean square of 1.10. On their own k-mesh, these sums have 0.53 states per eV and atom at the Fermi level.", "The resistivity times λ is 37.0 × 10⁻¹⁶ Ω m² in the ab plane and 128 along c, with a harmonic mean of 48.5.", "The remaining notes are on the crystal's structure and ground state.", "The magnetic order is undecided, since the lowest states are too close to rank with confidence.", "In its magnetic order, a distortion shifts atoms by up to 0.01 Å, which is averaged out in the structure that is given.", "r²SCAN puts the filled 5f levels of protactinium too high and the empty ones too low, which can close a gap. Such salts are usually insulators, so the real crystal may well have a gap.", "Spin–orbit coupling takes the ground state's density of states at the Fermi level from 0.63 to 0.82 per eV per atom. So large a change may come from a sharp peak, and is then unreliable."]}, "run_times": {"this_property": ["r²SCAN single point with band energies, stopped by an error, 3 runs (30 atoms, 324 k-points, spin-polarised): from 5.7 min (bands at 576 k-points) to 15 min (bands at 153 k-points) on 16 vCPUs (Intel Xeon), summing to 33 min.", "r²SCAN single point with band energies, with its SCF unconverged, 13 runs (30 atoms, 324 k-points, spin-polarised): from 3.0 min (bands at 320 k-points) to 27 min (bands at 64 k-points) on 16 vCPUs, summing to 2.5 h.", "r²SCAN single point with band energies, 8 runs (30 atoms, 324 k-points, spin-polarised): from 23 min (bands at 576 k-points) to 37 min (bands at 403 k-points) on 32 vCPUs (Intel Xeon), summing to 3.9 h.", "BoltzTraP2, band interpolation and Boltzmann transport, 4 runs (30 atoms): from 4 s (34 bands, 64 irreducible k-points) to 10 s (34 bands, 1,152 irreducible k-points) on 4 vCPUs, summing to 25 s.", "Together these used 174 vCPU-hours."]}}